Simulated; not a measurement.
{"formula": "Ba2CaH6", "space_group": "P-3m1", "property": "Bader charges", "method": {"name": "r²SCAN, with Bader's analysis of the density", "program": "our DFT code", "known_error": "In our tests on over 100 crystals, our DFT code's and VASP's mean charges of an element differed by 0.01 e in the median, and by about 0.3 e at most, in perchlorates, where our DFT code's match a calculation with all the electrons."}, "notes": ["A Bader charge is not an oxidation state: in a salt it's usually smaller, and in an alloy it also counts how the atoms share the space.", "Our own script averages the atoms' charges, and gives any maximum of the density on a bond between two like atoms of a non-metal or metalloid to those atoms.", "The remaining notes are on the crystal's structure and ground state.", "The gap in r²SCAN is typically 20 to 30% too narrow, by our tests."], "values": {"mean_charges_e": {"Ba": 1.44, "Ca": 1.48, "H": -0.73}, "mean_basin_volumes_Å3": {"Ba": 26.9, "Ca": 14.0, "H": 12.9}}, "structure": {"cell": {"a": 6.181, "c": 4.396}, "sites": [["Ba", "2d", "1/3", "2/3", 0.2695], ["Ca", "1a", 0, 0, 0], ["H", "6i", 0.1839, 0.8161, 0.7624]], "relaxed_in": "r²SCAN", "starting_structure": "a guess, made by putting other elements into another crystal's structure, and relaxing or resizing it with learned potentials"}, "ground_state": {"method": "r²SCAN", "program": "our DFT code", "energy_above_hull_meV_per_atom": 46, "magnetic_order": "none"}, "run_times": {"this_property": ["Our DFT code, r²SCAN single point with Bader charges (9 atoms, 252 k-points): 9 s on 4 vCPUs (Intel Xeon)."]}}